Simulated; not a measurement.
{"material": "Fm-3m Al(110) on P-4m2 InGaP₂(112) [zincblende (110)]", "family": "metals on semiconductors and insulators", "design": {"substrate": "InGaP2", "film": "Al", "fit": 1}, "method": "One abrupt interface between two stoichiometric slabs in vacuum, at 0 K, with the film strained to the substrate. Indices are on the axes of each space group's standard setting. Each crystal was relaxed beforehand in r²SCAN+rVV10 in VASP. The learned potential PET-MAD ranked its faces and endings, and with D3 chose the arrangement, and but for magnetic metals and some other magnets set the film's thinning and inner displacements and each slab's far face, which DFT holds as they are. r²SCAN+rVV10 in our DFT code (PAW, 480 eV, dipole correction) relaxed up to 6 Å on each side of the interface, and the same atoms of each slab alone, for up to three pairs of endings. The values are those of the pair with the highest work of separation less the cost of its two cuts, which is the potential's less what the bare slabs gain in DFT. Band edges are those of the unstrained bulk crystals in HSE06, plus any spin–orbit shift from r²SCAN in VASP, lined up by the atoms' potentials in each slab's middle, and followed to the interface along any field there.", "check_against_measurements": {"summary": "The barriers were compared with published measurements on 249 pairs, whatever face was measured and with a pair's two barriers related by its measured gap, and were 0.45 eV off for electrons and 0.53 for holes (root mean square), with the largest misses on wide gaps. Their differences between two substrates under one metal beat predicting none, though for electrons only narrowly without the gaps of over 5 eV, but those between two metals on one substrate didn't: they were 0.44 eV off against 0.38, though 70% of those measured at 0.2 eV or more had the right sign. The works were compared with those of 62 pairs, mostly from liquid drops on ceramics or glass and then raised by 28% (the median by which the solid metals' calculated surface energies exceed their liquids' measured surface tensions), and were 0.76 J/m² too high on average, most of all on nitrides, SiC and diamond, and their differences were worse than predicting none (1.04 against 0.54 J/m²). The dipole is unchecked. Where two metals' barriers were calculated to differ by 0.65 eV or more, the measured difference was typically a third of that, so a ranking of metals is the calculation's, and may not hold in real contacts. The 25 electron barriers that were calculated at 0.6 eV or less, with 1.5 eV or more for holes, were 0.5 eV too low on average. About a fifth of the library was added after this comparison: most of its magnets, ordered alloys and semimetals, every crystal of over 24 atoms, and those with Pr, Nd or a noble gas. Eleven electron barriers with those metals, seven of them Cr's, were then 0.77 eV off, or 0.43 without Cr on BN, which was 2.2 eV too low. Three more were stopped unfinished.", "properties": {"electron barrier": {"bar": "missed, with an error in a change of substrate of 0.63 eV, against a bar of 0.40 and 1.31 for predicting no change", "least_change_taken_as_resolved": "0.65 eV"}, "hole barrier": {"bar": "missed, with an error in a change of substrate of 0.80 eV, against a bar of 0.40 and 1.71 for predicting no change", "least_change_taken_as_resolved": "0.8 eV"}}, "failed": {"a barrier's change between two metals on one substrate": "an error of 0.44 eV, against a bar of 0.40 and 0.38 for predicting no change", "work of separation": "an error in a change of 1.04 J/m², against a bar of 0.45 and 0.54 for predicting no change"}}, "known_limit": "Against measurements of liquid metals on crystals with a gap, this method's works of separation did worse than predicting no change. They are those of ideal, clean faces, and can be many times the measured ones, above all on diamond, SiC and nitrides.", "warnings": ["InGaP₂ is a small ordered cell, which stands for a crystal whose mixed atoms are usually disordered. Its gap and band edges may differ from a random one's by a few tenths of an eV.", "Nothing tests how far the two crystals would react in time, or whether this interface could be grown. Other faces, endings or oxygen contents can give very different values."], "substrate": {"formula": "InGaP2", "space_group": "P-4m2", "lattice_lengths_A": [3.985, 3.985, 5.709], "face": "(112)", "cells_in_the_ending": 1, "outer_planes_before_relaxing": "InGaP₂, InGaP₂ at 2.1 Å", "on_the_relaxed_bare_face": "each element's outermost atom lies at a depth of 0.0 Å for P, 0.7 Å for In and 0.8 Å for Ga", "hse06_gap_eV": 1.78, "r2scan_rvv10_gap_without_spin_orbit_coupling_eV": 1.39, "spin_orbit_coupling_included": true, "bare_ionisation_energy_eV": 5.57, "bare_electron_affinity_eV": 3.79}, "film": {"formula": "Al", "space_group": "Fm-3m", "lattice_lengths_A": [3.978, 3.978, 3.978], "face": "(110)", "cells_in_the_ending": 1, "outer_planes_before_relaxing": "Al, Al at 1.4 Å, Al at 2.8 Å", "note": "The lattice lengths are the unstrained crystal's, and the bare levels the strained film's.", "bare_work_function_eV": 4.23}, "fit": "4 cells of Al(110) on 1 of InGaP₂(112), with [1-10] along [1-10], in 45.2 Å² and 80 atoms; the film is strained by +0.8% and +0.2% in the plane and −0.2% along its normal", "values": {"electron_barrier_eV": 1.04, "hole_barrier_eV": 0.74, "work_of_separation_J_per_m2": 1.22, "shortest_distance_across_A": 2.36, "interface_dipole_eV": -0.6}, "standard_errors": {}, "definitions": {"electron_barrier_eV": "The substrate's conduction edge less the Fermi level.", "hole_barrier_eV": "The Fermi level less the substrate's valence edge.", "work_of_separation_J_per_m2": "The energy to part the interface into two relaxed slabs, with the film still strained.", "shortest_distance_across_A": "The shortest distance between an atom of the substrate and one of the film.", "interface_dipole_eV": "How far joining raises the film's levels against the substrate's, from where a common vacuum level puts them."}, "search": ["the learned potential PET-MAD, with D3's dispersion, relaxed 32 placings, and has a work of separation of 1.34 J/m² for this one", "InGaP₂ ends, before relaxing and in one cell of its face, in InGaP₂, InGaP₂ at 2.1 Å", "InGaP₂'s indices are on its ordered cell's axes, and its (112) is the (110) face of its parent zincblende"], "other_endings": [], "bonding": "shortest distance across 2.36 Å (Al–P, the film's atom first); contacts within 1.17 times their covalent radii and 0.7 Å of both atoms' shortest: Al–P 4.4 per nm² at 2.36 Å, Al–Ga 2.2 per nm² at 2.66 Å, Al–In 2.2 per nm² at 2.88 Å", "structure": {"cell_A": [[5.635, 0.0, 0.0], [0.0, 8.022, 0.0], [0.0, 0.0, 48.0]], "symbols": "P In Ga P P In Ga P P In Ga P P In Ga P P In Ga P P In Ga P P In Ga P P In Ga P P In Ga P P In Ga P P In Ga P Al Al Al Al Al Al Al Al Al Al Al Al Al Al Al Al Al Al Al Al Al Al Al Al Al Al Al Al Al Al Al Al Al Al Al Al", "substrate_atoms": 44, "positions_from_the_learned_potential_A": [[4.18, 1.66, 7.2], [5.26, 3.82, 7.87], [5.23, 7.75, 7.93], [3.95, 5.89, 7.36], [1.4, 7.71, 9.42], [2.82, 1.78, 9.38], [2.81, 5.79, 9.46], [1.41, 3.87, 9.6], [4.22, 5.73, 11.4], [5.62, 7.84, 11.53], [5.62, 3.8, 11.52], [4.18, 1.89, 11.55], [1.41, 3.74, 13.42], [2.82, 5.83, 13.5], [2.82, 1.82, 13.5], [1.41, 7.92, 13.59], [4.23, 1.76, 15.42], [-0.0, 3.85, 15.51], [-0.0, 7.86, 15.51], [4.23, 5.95, 15.59], [1.41, 7.8, 17.43], [2.82, 1.87, 17.51], [2.82, 5.89, 17.51], [1.41, 3.97, 17.6], [4.23, 5.83, 19.44], [-0.0, 7.92, 19.52], [-0.0, 3.91, 19.52], [4.23, 1.99, 19.6], [1.41, 3.85, 21.44], [2.82, 5.94, 21.53], [2.82, 1.93, 21.53], [1.41, 0.01, 21.61], [4.21, 1.86, 23.44], [0.0, 3.93, 23.53], [5.62, 7.98, 23.52], [4.25, 6.04, 23.6], [1.39, 7.91, 25.45], [2.84, 1.95, 25.57], [2.76, 6.0, 25.44], [1.44, 4.06, 25.61], [4.1, 5.93, 27.36], [0.19, 7.83, 27.69], [0.06, 4.16, 27.54], [4.45, 2.08, 27.56], [0.84, 1.67, 40.8], [2.25, 7.69, 39.49], [0.84, 5.68, 38.03], [2.25, 7.69, 36.66], [0.84, 1.67, 35.23], [2.24, 7.69, 33.83], [0.84, 1.66, 32.47], [2.24, 7.67, 30.97], [0.78, 1.71, 29.75], [0.84, 5.68, 40.8], [2.25, 3.68, 39.49], [0.84, 1.67, 38.03], [2.25, 3.68, 36.66], [0.84, 5.69, 35.23], [2.24, 3.68, 33.83], [0.82, 5.69, 32.43], [2.22, 3.7, 31.04], [0.8, 5.58, 29.63], [3.66, 1.67, 40.8], [5.07, 7.69, 39.49], [3.66, 5.68, 38.03], [5.07, 7.69, 36.66], [3.66, 1.67, 35.23], [5.07, 7.69, 33.82], [3.66, 1.66, 32.46], [5.04, 7.67, 30.97], [3.48, 1.74, 29.68], [3.66, 5.68, 40.8], [5.07, 3.68, 39.49], [3.66, 1.67, 38.03], [5.07, 3.68, 36.66], [3.66, 5.69, 35.23], [5.07, 3.68, 33.82], [3.64, 5.7, 32.49], [5.0, 3.7, 31.03], [3.52, 5.68, 29.65]], "relaxed_positions_A": [[4.18, 1.66, 7.2], [5.26, 3.82, 7.87], [5.23, 7.75, 7.93], [3.95, 5.89, 7.36], [1.4, 7.71, 9.42], [2.82, 1.78, 9.38], [2.81, 5.79, 9.46], [1.41, 3.87, 9.6], [4.22, 5.73, 11.4], [5.62, 7.84, 11.53], [5.62, 3.8, 11.52], [4.18, 1.89, 11.55], [1.41, 3.74, 13.42], [2.82, 5.83, 13.5], [2.82, 1.82, 13.5], [1.41, 7.92, 13.59], [4.23, 1.76, 15.42], [0.0, 3.85, 15.51], [0.0, 7.86, 15.51], [4.23, 5.95, 15.59], [1.41, 7.8, 17.43], [2.82, 1.87, 17.51], [2.82, 5.89, 17.51], [1.41, 3.97, 17.6], [4.23, 5.83, 19.44], [0.0, 7.92, 19.52], [0.0, 3.91, 19.52], [4.23, 1.99, 19.6], [1.41, 3.85, 21.44], [2.82, 5.94, 21.53], [2.82, 1.93, 21.53], [1.41, 0.01, 21.61], [4.21, 1.86, 23.45], [0.0, 3.93, 23.54], [5.63, 7.98, 23.53], [4.26, 6.05, 23.6], [1.4, 7.91, 25.45], [2.84, 1.96, 25.57], [2.78, 6.01, 25.44], [1.45, 4.07, 25.61], [4.1, 5.93, 27.38], [0.17, 7.84, 27.69], [0.08, 4.16, 27.55], [4.46, 2.08, 27.55], [0.8, 1.67, 41.0], [2.21, 7.69, 39.69], [0.8, 5.68, 38.23], [2.21, 7.69, 36.86], [0.8, 1.67, 35.43], [2.22, 7.68, 33.95], [0.83, 1.65, 32.55], [2.25, 7.67, 31.03], [0.83, 1.69, 29.78], [0.8, 5.68, 41.0], [2.21, 3.68, 39.69], [0.8, 1.67, 38.23], [2.21, 3.67, 36.86], [0.8, 5.68, 35.43], [2.22, 3.67, 33.95], [0.81, 5.69, 32.51], [2.25, 3.69, 31.09], [0.83, 5.57, 29.68], [3.62, 1.67, 41.0], [5.03, 7.69, 39.69], [3.62, 5.68, 38.23], [5.03, 7.69, 36.86], [3.62, 1.67, 35.43], [5.05, 7.68, 33.93], [3.63, 1.64, 32.53], [5.04, 7.66, 30.99], [3.54, 1.73, 29.69], [3.62, 5.68, 41.0], [5.03, 3.68, 39.69], [3.62, 1.67, 38.23], [5.03, 3.67, 36.86], [3.62, 5.68, 35.43], [5.05, 3.67, 33.93], [3.63, 5.69, 32.55], [5.03, 3.67, 31.07], [3.54, 5.68, 29.66]], "largest_force_eV_per_A": 0.05}, "run_times": ["structure search with the learned potential PET-MAD and D3 (80 atoms): 159 s on 16 vCPUs (AMD EPYC).", "r²SCAN+rVV10 potentials and edges of a bulk crystal in our DFT code (4 atoms): 5 s on 16 vCPUs (AMD EPYC).", "HSE06 band edges of a bulk crystal in our DFT code (4 atoms): 8 s on 16 vCPUs (AMD EPYC).", "r²SCAN+rVV10 relaxation of a slab in our DFT code, 3 runs (36 to 80 atoms): 36 to 149 s each on 16 vCPUs (AMD EPYC, Intel Xeon).", "r²SCAN+rVV10 single point of a slab in our DFT code, 3 runs (36 to 80 atoms): 12 to 88 s each on 16 vCPUs (AMD EPYC, Intel Xeon)."]}